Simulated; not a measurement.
{"series": "Ordered monolayers: R = pentafluorophenyl; bare GaN(10-10); 4.06 molecules per nm²", "what_changes": "the head", "about": "These values are gathered from the members' own records, and the series may have further members that aren't given here. A pair of members is compared in the methods that have both. The methods disagree on it if two put it in opposite orders, each by more than any stated margin, and it's otherwise too close to tell if one is within that margin. Signs are counted likewise. A percentage is null where the mean size is within the margin. Agreement between methods doesn't show that they're right.", "quantities": [{"quantity": "the energy of the equation, per molecule, in eV", "methods_and_checks": ["Plane-wave PAW DFT in VASP 6.6.1, at 0 K with no vibrations. rev-vdW-DF2 relaxed the structures, and r²SCAN+rVV10, optB88-vdW and BEEF-vdW are single points on those. These calculations missed our marks against measured monolayers, as their changes of work function are off by 69 to 87%, mostly too negative, and their energies are unchecked. A second, harder search of 55 random layers found a packing over 0.1 eV lower for 3 of them, by up to 0.3 eV (16%). It moved their changes of work function, which depend strongly on the packing, by about 0.14 eV (12%) on average, and by up to 1.6 eV."], "members": [{"member": "R–COOH → RCOO* + H*", "rev-vdW-DF2": -3.56, "r²SCAN+rVV10": -3.91, "optB88-vdW": -3.9, "BEEF-vdW": -3.37}, {"member": "R–PO(OH)₂ → RPO₃H* + H*", "note": "Protons moved as it relaxed. In each cell the molecules have given 3 to the face, where by the equation they give 2. The values are of the relaxed structure.", "rev-vdW-DF2": -4.56, "r²SCAN+rVV10": -5.03, "optB88-vdW": -4.94, "BEEF-vdW": -4.07}, {"member": "R–SH → RS* + H*", "rev-vdW-DF2": -2.87, "r²SCAN+rVV10": -3.2, "optB88-vdW": -3.14, "BEEF-vdW": -2.63}], "agreement": {"margin": 0.1, "all methods": {"on_each_member's_sign": {"agree": 3, "disagree": 0}, "on_each_pair's_order": {"agree": 3, "disagree": 0}}, "r²SCAN+rVV10 against rev-vdW-DF2": {"on_each_member's_sign": {"agree": 3, "disagree": 0}, "on_each_pair's_order": {"agree": 3, "disagree": 0}, "mean_difference": -0.383, "mean_absolute_difference_as_percent_of_the_mean_size": 10.5, "mean_absolute_difference_in_changes_between_members_as_percent_of_their_mean_size": 8.3}, "optB88-vdW against rev-vdW-DF2": {"on_each_member's_sign": {"agree": 3, "disagree": 0}, "on_each_pair's_order": {"agree": 3, "disagree": 0}, "mean_difference": -0.33, "mean_absolute_difference_as_percent_of_the_mean_size": 9.0, "mean_absolute_difference_in_changes_between_members_as_percent_of_their_mean_size": 6.5}, "BEEF-vdW against rev-vdW-DF2": {"on_each_member's_sign": {"agree": 3, "disagree": 0}, "on_each_pair's_order": {"agree": 3, "disagree": 0}, "mean_difference": 0.307, "mean_absolute_difference_as_percent_of_the_mean_size": 8.4, "mean_absolute_difference_in_changes_between_members_as_percent_of_their_mean_size": 17.8}}}, {"quantity": "the change of work function, in eV", "methods_and_checks": ["Plane-wave PAW DFT in VASP 6.6.1, at 0 K with no vibrations. rev-vdW-DF2 relaxed the structures, and r²SCAN+rVV10, optB88-vdW and BEEF-vdW are single points on those. These calculations missed our marks against measured monolayers, as their changes of work function are off by 69 to 87%, mostly too negative, and their energies are unchecked. A second, harder search of 55 random layers found a packing over 0.1 eV lower for 3 of them, by up to 0.3 eV (16%). It moved their changes of work function, which depend strongly on the packing, by about 0.14 eV (12%) on average, and by up to 1.6 eV."], "members": [{"member": "R–COOH → RCOO* + H*", "rev-vdW-DF2": 0.41, "r²SCAN+rVV10": 0.44, "optB88-vdW": 0.44, "BEEF-vdW": 0.57}, {"member": "R–PO(OH)₂ → RPO₃H* + H*", "note": "Protons moved as it relaxed. In each cell the molecules have given 3 to the face, where by the equation they give 2. The values are of the relaxed structure.", "rev-vdW-DF2": 1.69, "r²SCAN+rVV10": 1.77, "optB88-vdW": 1.73, "BEEF-vdW": 1.9}, {"member": "R–SH → RS* + H*", "rev-vdW-DF2": 0.87, "r²SCAN+rVV10": 0.89, "optB88-vdW": 0.91, "BEEF-vdW": 1.05}], "agreement": {"margin": 0.3, "all methods": {"on_each_member's_sign": {"agree": 3, "disagree": 0}, "on_each_pair's_order": {"agree": 3, "disagree": 0}}, "r²SCAN+rVV10 against rev-vdW-DF2": {"on_each_member's_sign": {"agree": 3, "disagree": 0}, "on_each_pair's_order": {"agree": 3, "disagree": 0}, "mean_difference": 0.0433, "mean_absolute_difference_as_percent_of_the_mean_size": 4.4, "mean_absolute_difference_in_changes_between_members_as_percent_of_their_mean_size": 4.7}, "optB88-vdW against rev-vdW-DF2": {"on_each_member's_sign": {"agree": 3, "disagree": 0}, "on_each_pair's_order": {"agree": 3, "disagree": 0}, "mean_difference": 0.0367, "mean_absolute_difference_as_percent_of_the_mean_size": 3.7, "mean_absolute_difference_in_changes_between_members_as_percent_of_their_mean_size": 0.8}, "BEEF-vdW against rev-vdW-DF2": {"on_each_member's_sign": {"agree": 3, "disagree": 0}, "on_each_pair's_order": {"agree": 3, "disagree": 0}, "mean_difference": 0.183, "mean_absolute_difference_as_percent_of_the_mean_size": 18.5, "mean_absolute_difference_in_changes_between_members_as_percent_of_their_mean_size": 3.9}}}]}